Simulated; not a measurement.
{"formula": "Ir2ZrSn", "space_group": "P6_3/mmc", "property": "orbital make-up of the electronic states", "method": {"name": "r²SCAN, with Löwdin's projections of the states", "program": "our DFT code", "known_error": "In our tests on 61 crystals, our DFT code and VASP agreed within 0.05 eV on a centre and 1 point on a share nine times in ten, but another choice of orbitals often changes a share by 10 to 60% of itself, and typically moves a centre by 0.1 eV, or by 0.3 for an early metal's d and 0.7 for a metal's p."}, "notes": ["Our DFT code projects the states on free atoms' orbitals, made orthogonal by Löwdin's method, and our own script averages over energy, so counts and shares are approximate.", "A shell's centre is the mean energy of the middle 80% of its filled states, over all its element's atoms, and its marks are the means around their 10% and 90% points. Its count includes its share of the bonds, so a formally empty shell has one too.", "Energies are from the Fermi level, and states are counted down to −12 eV, or −17 for Zr 4d, Sn 5s and Sn 5p. A shell may have gaps between its marks, so its centre is a mean and needn't be a level. Weight in a distant band can pull a mark far out, and the centre too.", "Densities of states are of both spins, and are converged to about 5%, except beside narrow peaks and in dips. Those at the Fermi level are averaged over about 0.1 eV, so beside a steep edge they take in its tail.", "The rest of the states lies in shells that aren't named, such as most elements' outer s, or in no orbital, as between the atoms. Most metals' empty p shells aren't projected on, so their neighbours' counts and shares take in part of that weight.", "These states are calculated without spin–orbit coupling, which would split Ir 5d and Sn 5p."], "structure": {"cell": {"a": 4.391, "c": 8.732}, "sites": [["Zr", "2c", "1/3", "2/3", 0.25], ["Ir", "4f", "1/3", "2/3", 0.5971], ["Sn", "2a", 0, 0, 0]], "relaxed_in": "r²SCAN", "starting_structure": "a guess, made by putting other elements into a known structure and scaling its cell"}, "values": {"filled_shells": {"Zr 4d": {"electrons_per_atom": 2.9, "centre_eV": -2.59, "lower_mark_eV": -5.8, "upper_mark_eV": -0.6}, "Ir 5d": {"electrons_per_atom": 8.1, "centre_eV": -2.92, "lower_mark_eV": -5.0, "upper_mark_eV": -0.9}, "Sn 5s": {"electrons_per_atom": 1.3, "centre_eV": -8.5, "lower_mark_eV": -10.0, "upper_mark_eV": -2.6}, "Sn 5p": {"electrons_per_atom": 2.7, "centre_eV": -4.12, "lower_mark_eV": -6.4, "upper_mark_eV": -1.0}}, "states_at_the_fermi_level_per_eV_per_atom": 0.61, "mean_states_per_eV_per_atom_in_ranges_from_the_fermi_level": {"−1.5 to 0 eV": 0.85, "−0.3 to 0 eV": 0.54, "0 to 0.3 eV": 0.59, "0 to 1.5 eV": 0.35}, "shares_at_the_fermi_level_percent": {"Ir 5d": 50, "Zr 4d": 25, "Sn 5p": 17, "Sn 5s": 1, "the rest": 8}, "states_at_the_fermi_level_per_eV_per_atom_of_its_element": {"Zr 4d": 0.6, "Ir 5d": 0.6, "Sn 5s": 0.023, "Sn 5p": 0.41}}, "ground_state": {"method": "r²SCAN", "program": "our DFT code", "energy_above_hull_meV_per_atom": 86, "magnetic_order": "none"}, "notes_on_the_results": {"notes": ["Within 1.5 eV of the Fermi level the density of states, per eV and atom and averaged over about 0.1 eV, is highest (1.30) at −0.75 eV. It stays above half of that from −1.98 to −0.48 eV, which reaches beyond those 1.5 eV. Within 1.5 eV of the Fermi level it is lowest (0.13) at +1.25 eV."]}, "run_times": {"this_property": ["Our DFT code, r²SCAN single point with density of states (8 atoms, 324 k-points, 2,312-point k-mesh for the density of states): 36 s on 4 vCPUs (AMD EPYC)."]}}